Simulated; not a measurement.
{"series": "Local modes of C_O–Sr_Hf in polar orthorhombic HfO₂, by charge", "what_changes": "the charge", "about": "These values are gathered from the members' own records, and the series may have further members that aren't given here. A pair of members is compared in the methods that have both. The methods disagree on it if two put it in opposite orders, each by more than any stated margin, and it's otherwise too close to tell if one is within that margin. Signs are counted likewise. A percentage is null where the mean size is within the margin. Agreement between methods doesn't show that they're right.", "quantities": [{"quantity": "the harmonic wavenumber of the highest local vibrational mode of the defect's light atoms and their neighbours, in cm⁻¹", "methods_and_checks": ["Plane-wave PAW DFT in VASP, by finite displacements, in cells of 64 to 224 sites. Each method relaxes the defect itself, on one fixed lattice. A mode counts as local only outside the host's phonon bands, so a defect with none may still vibrate faster than one whose mode lies in a gap between them. Another method's value is for the mode that is highest in r²SCAN, though it may not be that method's own highest. It's r²SCAN's value times their ratio, which may be from a smaller cell or fewer k-points. A small v is a vacancy. For modes of heavier atoms, r²SCAN passed a check against 45 measured lines in semiconductors, with none in an oxide. It found no mode for one. Its harmonic values of the rest were 2.0% off on average and 9% at worst, and its changes between defects in one host were 8% off, with the right sign in 269 of the 270 that were over 3%. HSE06 was about 2% off, and PBEsol and RPBE 3 to 4% too low."], "members": [{"member": "-2", "note": "In r²SCAN it lies 14% above the host's phonon bands. The light atom with the largest share is C (88%), which is nearest to O at 1.60 Å and Hf at 2.09 Å.", "r²SCAN": 896.0, "HSE06": 901.0, "PBEsol": 873.0, "RPBE": 886.0}, {"member": "-1", "note": "In r²SCAN it lies 13% above the host's phonon bands. The light atom with the largest share is C (64%), which is nearest to O at 1.47 Å and Hf at 2.15 Å.", "r²SCAN": 892.0, "HSE06": 941.0, "PBEsol": 907.0}, {"member": "+1", "note": "In r²SCAN it lies 36% above the host's phonon bands. The light atom with the largest share is C (63%), which is nearest to O at 1.39 Å and O at 1.41 Å.", "r²SCAN": 1073.0, "HSE06": 1127.0, "PBEsol": 1072.0, "RPBE": 1048.0}], "agreement": {"margin": 10.0, "all methods": {"on_each_member's_sign": {"agree": 3, "disagree": 0}, "on_each_pair's_order": {"agree": 2, "disagree": 0, "too_close_to_tell": 1}}, "HSE06 against r²SCAN": {"on_each_member's_sign": {"agree": 3, "disagree": 0}, "on_each_pair's_order": {"agree": 2, "disagree": 0, "too_close_to_tell": 1}, "mean_difference": 36.0, "mean_absolute_difference_as_percent_of_the_mean_size": 3.8, "mean_absolute_difference_in_changes_between_members_as_percent_of_their_mean_size": 27.1}, "PBEsol against r²SCAN": {"on_each_member's_sign": {"agree": 3, "disagree": 0}, "on_each_pair's_order": {"agree": 2, "disagree": 0, "too_close_to_tell": 1}, "mean_difference": -3.0, "mean_absolute_difference_as_percent_of_the_mean_size": 1.4, "mean_absolute_difference_in_changes_between_members_as_percent_of_their_mean_size": 21.0}, "RPBE against r²SCAN": {"on_each_member's_sign": {"agree": 2, "disagree": 0}, "on_each_pair's_order": {"agree": 1, "disagree": 0}, "mean_difference": -17.5, "mean_absolute_difference_as_percent_of_the_mean_size": 1.8, "mean_absolute_difference_in_changes_between_members_as_percent_of_their_mean_size": 8.5}}}]}